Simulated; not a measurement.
{"formula": "Ba3Ga10GeO20", "space_group": "C2/m", "property": "surface energy and band edges", "of": {"face": "(0 1 0)", "terminations": ["half a plane of O, with Ga3O2 at 0.24 Å beneath it as cut", "half a plane of O, with Ba3GeO4 at 1.34 Å beneath it as cut"]}, "method": {"name": "r²SCAN on a slab", "program": "dft"}, "notes": ["The cut leaves half of one plane on each side, and a face that ends in a whole plane can have very different values.", "The cut breaks 11.6 Ba–O (2.73 to 3.30 Å), 7.8 Ga–O (1.83 to 2.05 Å) and 1.3 Ge–O (1.92 Å) bonds per nm², for the two new faces together.", "The slab's two sides differ, so its energy and stress are their means, and any pair of numbers is in the order of the terminations.", "The slab is bare and stoichiometric. A learned potential (PET-OMat) chose its cut.", "The remaining notes are on the crystal's structure and ground state.", "The gap in r²SCAN is typically 20 to 30% too narrow, by our tests."], "caution": "Some of these results are doubtful; see the notes after them.", "values": {"mean_surface_energy_J_per_m2": null, "ionisation_energy_eV": null, "electron_affinity_eV": null}, "structure": {"cell": {"a": 15.949, "b": 11.693, "c": 5.088, "beta": 107.54}, "sites": [["Ba", "2a", 0, 0, 0], ["Ba", "4i", 0.281, 0, 0.2581], ["Ga", "4h", 0, 0.367, 0.5], ["Ga", "8j", 0.1371, 0.289, 0.1662], ["Ga", "8j", 0.1458, 0.1382, 0.6607], ["Ge", "2b", 0, 0.5, 0], ["O", "4i", 0.098, 0, 0.5259], ["O", "4i", 0.4375, 0, 0.625], ["O", "8j", 0.0696, 0.3851, 0.8954], ["O", "8j", 0.0843, 0.2567, 0.4394], ["O", "8j", 0.1408, 0.1473, 0.0165], ["O", "8j", 0.2388, 0.3653, 0.3264]], "relaxed_in": "r²SCAN", "starting_structure": "a guess, made by putting other elements into another crystal's structure, and relaxing or resizing it with learned potentials", "slab": {"atoms": 102, "thickness_A": 17.5, "surface_cell": {"a": 5.09, "b": 15.21, "gamma": 91.1}}}, "ground_state": {"method": "r²SCAN", "program": "dft", "energy_above_hull_meV_per_atom": 0, "magnetic_order": "none"}, "notes_on_the_results": {"notes": ["As cut, the slab has an electric field inside, from a polar cut or from charge that passes between its sides, and it wasn't relaxed. Another termination of this face needn't have one. Such a field tilts a slab's levels, and makes its energy depend on its thickness. So its figures are unreliable, and none is given as a value."], "on_the_method": {"known_error": "None applies, since it gives no value."}}, "run_times": {"this_property": ["The learned potential PET-OMat, first guess at the structure, which DFT may not use (34 atoms): 9 s on 4 vCPUs (Intel Xeon).", "The learned potential PET-OMat, screening and relaxations of candidate slabs, 4 runs: from 68 s (at most 128 atoms, 1 face) to 10 min (at most 128 atoms, 13 faces) on 16 vCPUs, summing to 18 min.", "r²SCAN relaxation in a fixed cell, 6 runs (8 k-points, cell with vacuum): from 39 s (68 atoms, 8 steps) to 75 s (102 atoms, 7 steps) on 16 vCPUs (AMD EPYC), summing to 5.4 min.", "r²SCAN single point, 20 runs: from 8 s (34 atoms, 36 k-points) to 7.1 min (102 atoms, 66 k-points, cell with vacuum) on 16 vCPUs, summing to 28 min.", "r²SCAN single point (34 atoms, 32 k-points): 38 s on 4 vCPUs (Intel Xeon).", "r²SCAN single point with band energies, 3 runs (102 atoms, cell with vacuum): from 78 s (8 k-points, bands at 22 k-points) to 2.9 min (12 k-points, bands at 22 k-points) on 16 vCPUs (AMD EPYC), summing to 5.8 min.", "r²SCAN single point with band energies, 2 runs (34 atoms, bands at 1 k-point): 20 s (12 k-points) and 24 s (18 k-points) on 4 vCPUs (Intel Xeon).", "HSE06 single point with band energies (34 atoms, 12 k-points, bands at 1 k-point): 48 s on 16 vCPUs (Intel Xeon).", "HSE06 single point, 3 runs (68 atoms, cell with vacuum): from 43 s (3 k-points) to 3.3 min (6 k-points) on 16 vCPUs, summing to 6.8 min.", "Together these used 17 vCPU-hours.", "These runs were for 6 cuts of its faces together."]}}